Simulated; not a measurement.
{"subject": "Diffusion of Ti along the Σ5 (310)[001] symmetric tilt boundary of Al (fcc)", "series": ["Solutes and the host's own atoms diffusing along the Σ5 (310)[001] symmetric tilt boundary of Al (fcc), in which the moving element changes", "Diffusion of Ti along grain boundaries of Al (fcc), in which the boundary changes", "Diffusion of Ti along the Σ5 (310)[001] symmetric tilt boundary of metals, in which the host changes"], "method": "Plane-wave PAW r²SCAN, at a cutoff of 360 eV, with no spin–orbit coupling, zero-point energy, tunnelling or entropy. The periodic cell has 176 sites and one defect, 10.2 Å from its images. Its size is fixed, as are the atoms at its second boundary, 14.3 Å away. The perfect crystal's cell has 108 sites, and meshes that are about as dense. The perfect crystal's lowest form was also relaxed in r²SCAN in a cell of 256 sites. That changes its lowest energy by -0.12 eV in r²SCAN, and the segregation energies count from there. PBEsol and RPBE take r²SCAN's change. The perfect crystal's barriers are still the smaller cell's. A learned potential proposed the defect's forms and the hops between them, some of several atoms at once, within about 4.5 Å of the boundary. An optimiser of ours then relaxed on r²SCAN's forces the forms that might be lowest, and the forms and saddles of the lowest routes, aiming at 0.03 eV/Å, on 4 k-points and with a Gaussian smearing of 0.25 eV. Those runs had no spin. It passed by those of the host's hops that the potential, corrected by the case's DFT results, put about 0.3 eV or more under their route's top. Hops in which atoms pass from site to site in a ring round the cell were left out. Each relaxed hop was traced from end to end, in steps that move no atom by more than about 1 Å, so a short one may have no points but its ends and its top. No frequencies were calculated. Each energy is a single point on 19 k-points, with a search for lower electronic states, extrapolated from a smearing of 0.15 eV. There the program solves a few k-points and interpolates to the rest, and the search's trials take a coarser mesh. The other methods are such single points on r²SCAN's deciding structures, on 19 k-points, scaled to their own volume of Al: PBEsol (330 eV, lengths × 1.0048) and RPBE (330 eV, lengths × 1.0177). Lengths, charges and moments are r²SCAN's. A route is a chain of hops that carries Ti on without end, at least partly along the named direction, and its migration barrier is its highest point over that defect's lowest form. A guest and its vacancy or extra atom travel together, within about half the cell's width, so routes on which they part are left out. Each activation energy counts from the lowest state in its own cell, so where the boundary binds the mover it can have a higher one than the crystal and still carry more. An activation energy adds the cost of forming that defect from the lowest state of Ti in the same cell, with the host's atoms taken from or given to the perfect crystal.", "known_errors": "In random cases without a gap, a second search, twice as hard and on another potential, changed the easiest direction's value by 0.03 eV on average (2% of the mean value), and by over 0.1 eV in 4 of 32, and the other direction's by 0.02 eV on average (1% of the mean value), and by over 0.1 eV in 3 of 32. In tests, mostly of metals' grain boundaries, a new search in a cell of about twice the area changed the easiest direction's value by 0.15 eV on average (8% of the mean value), and by over 0.1 eV in 7 of 12, and the other direction's by 0.13 eV on average (6% of the mean value), and by over 0.1 eV in 3 of 11. One ordered boundary or interface at 0 K isn't a real one, which is more disordered and has many routes. Ti in Al still feels its images in these cells. ", "lab_check": "This sort missed its lab check, of activation energies in metals. Differences between guests in one metal were off by 0.41 eV, or 148% of their measured size. Differences between metals' self-diffusion were off by 0.50 eV, or 54% of their measured size. Most guests' measurements are of the triple product, which includes segregation, and were compared with the route's top over the guest in the perfect crystal. The median of three of our higher-energy boundaries stood for a polycrystal. Each was taken in its easiest direction, though a real polycrystal needs the harder ones too.", "clean_boundary": {"method": "r²SCAN", "crystal": "fcc", "sigma": 5, "disorientation_deg": 36.87, "energy_J_m2": 0.631, "excess_volume_A": 0.43, "work_of_separation_J_m2": 1.7, "roomiest_hole_radius_A": 2.3, "roomiest_hole_radius_in_the_bulk_A": 2.0, "repeat_in_coincidence_cells": 1, "found_by": "A search of 11,416 trials on interatomic potentials, ranked by the learned PET-MAD, varied the grains' slide, the boundary's number of atoms and its repeat, at the crystal's composition. r²SCAN relaxed the lowest candidates, and this is the lowest of those that ended soundly, or the simplest that ties with it."}, "doubts": ["Some of these results are doubtful; see the notes after them."], "in_the_perfect_crystal": [{"defect": "Ti on a site", "searched": {"PET-MAD": {"starts": 5, "forms": 1}, "r²SCAN": {"forms": 1}}, "forms": [{"form": "A", "Ti": {"neighbours_A": {"Al": [2.8, 2.8, 2.8, 2.8, 2.8, 2.8, 2.8, 2.8, 2.8, 2.8, 2.81, 2.81]}, "next_atom_beyond_those_A": 4.01, "Voronoi_volume_A3": 15.6, "from_the_nearest_Al_site_A": 0.0}, "over_the_lowest_form_eV": {"r²SCAN": 0.0}}], "lowest_form_over_the_lowest_state_of_Ti_here_eV": {"r²SCAN": 0.0, "PBEsol": 0.0, "RPBE": 0.0}}, {"defect": "Ti in place of Al, with one Al vacancy", "searched": {"PET-MAD": {"starts": 20, "forms": 5, "paths": 15}, "r²SCAN": {"forms": 4, "paths": 1}}, "forms": [{"form": "A", "Ti": {"neighbours_A": {"Al": [2.79, 2.79, 2.8, 2.8, 2.8, 2.8, 2.8, 2.8, 2.82, 2.82, 2.82, 2.82]}, "next_atom_beyond_those_A": 3.99, "Voronoi_volume_A3": 15.6, "from_the_nearest_Al_site_A": 0.03}, "emptiest_Al_site_before_it_was_emptied": {"neighbours_A": {"Al": [2.82, 2.82, 2.82, 2.82, 2.82, 2.82, 2.82, 2.82, 2.82, 2.82, 2.82, 2.82]}, "next_atom_beyond_those_A": 3.99, "Voronoi_volume_A3": 15.9}, "nearest_atom_to_that_site_now_A": 2.77, "Ti_to_that_A": 3.96, "over_the_lowest_form_eV": {"r²SCAN": 0.0}}, {"form": "B", "Ti": {"neighbours_A": {"Al": [2.79, 2.79, 2.79, 2.79, 2.79, 2.8, 2.8, 2.8, 2.8, 2.8, 2.8]}, "next_atom_beyond_those_A": 3.94, "Voronoi_volume_A3": 16.6, "from_the_nearest_Al_site_A": 0.0}, "emptiest_Al_site_before_it_was_emptied": {"neighbours_A": {"Al": [2.82, 2.82, 2.82, 2.82, 2.82, 2.82, 2.82, 2.82, 2.82, 2.82, 2.82, 2.82]}, "next_atom_beyond_those_A": 3.99, "Voronoi_volume_A3": 15.9}, "nearest_atom_to_that_site_now_A": 2.75, "Ti_to_that_A": 2.83, "over_the_lowest_form_eV": {"r²SCAN": 0.34}}], "lowest_form_over_the_lowest_state_of_Ti_here_eV": {"r²SCAN": 0.64, "PBEsol": 0.69, "RPBE": 0.57}, "main_hops": [{"hop": 1, "between_forms": ["B", "B"], "atoms_that_move_A": [["Ti", 2.83]], "Ti_at_the_top": {"neighbours_A": {"Al": [2.62, 2.62, 2.62, 2.62, 3.01, 3.01, 3.01, 3.02]}, "next_atom_beyond_those_A": 3.66, "Voronoi_volume_A3": 19.8}, "top_over_its_two_ends_eV": {"r²SCAN": [1.34, 1.34]}, "top_over_the_lowest_form_eV": {"r²SCAN": 1.68}}], "lowest_route_in_any_direction": {"hops_in_a_repeat": 4, "repeat_A": 2.83, "highest_hop": 1, "migration_barrier_eV": {"r²SCAN": 1.68, "PBEsol": 1.58, "RPBE": 1.48}}}, {"defect": "Ti as an interstitial, or on a site beside an interstitial Al atom", "not_calculated": "The learned potential put this defect's forms, and any routes that it found, over 1 eV above another's."}], "at_the_boundary": [{"defect": "Ti on a site", "searched": {"PET-MAD": {"starts": 24, "forms": 8}, "r²SCAN": {"forms": 1}}, "forms": [{"form": "A", "Ti": {"height_A": 4.33, "neighbours_A": {"Al": [2.78, 2.79, 2.79, 2.79, 2.8, 2.8, 2.8, 2.8, 2.8, 2.81, 2.81, 2.82]}, "next_atom_beyond_those_A": 4.0, "Voronoi_volume_A3": 15.5, "from_the_nearest_Al_site_A": 0.05}, "over_the_lowest_form_eV": {"r²SCAN": 0.0}}], "lowest_form_over_the_lowest_state_of_Ti_here_eV": {"r²SCAN": 0.0, "PBEsol": 0.0, "RPBE": 0.0}}, {"defect": "Ti in place of Al, with one Al vacancy", "searched": {"PET-MAD": {"starts": 175, "forms": 171, "paths": 286}, "r²SCAN": {"forms": 19, "paths": 10, "further_tops_looked_at": 18}}, "forms": [{"form": "A", "Ti": {"height_A": 4.33, "neighbours_A": {"Al": [2.78, 2.78, 2.8, 2.8, 2.8, 2.8, 2.8, 2.8, 2.81, 2.82, 2.82, 2.83]}, "next_atom_beyond_those_A": 4.0, "Voronoi_volume_A3": 15.6, "from_the_nearest_Al_site_A": 0.03}, "emptiest_Al_site_before_it_was_emptied": {"height_A": 0.0, "neighbours_A": {"Al": [2.87, 2.87, 2.97, 2.97, 2.97, 2.97, 3.15, 3.15, 3.18, 3.18, 3.18, 3.18, 3.25, 3.25]}, "next_atom_beyond_those_A": 3.99, "Voronoi_volume_A3": 19.9}, "nearest_atom_to_that_site_now_A": 2.83, "Ti_to_that_A": 4.53, "over_the_lowest_form_eV": {"r²SCAN": 0.0}}, {"form": "B", "Ti": {"height_A": 4.34, "neighbours_A": {"Al": [2.78, 2.79, 2.79, 2.8, 2.8, 2.8, 2.8, 2.8, 2.81, 2.81, 2.81, 2.82]}, "next_atom_beyond_those_A": 3.98, "Voronoi_volume_A3": 15.5, "from_the_nearest_Al_site_A": 0.04}, "emptiest_Al_site_before_it_was_emptied": {"height_A": 1.79, "neighbours_A": {"Al": [2.74, 2.74, 2.8, 2.81, 2.81, 2.83, 2.83, 2.85, 2.85, 2.85, 3.15]}, "next_atom_beyond_those_A": 3.59, "Voronoi_volume_A3": 17.2}, "nearest_atom_to_that_site_now_A": 2.65, "Ti_to_that_A": 5.68, "over_the_lowest_form_eV": {"r²SCAN": 0.05}}, {"form": "C", "Ti": {"height_A": 2.37, "neighbours_A": {"Al": [2.71, 2.75, 2.77, 2.77, 2.77, 2.81, 2.82, 2.82, 2.82, 2.84, 2.98, 2.98]}, "next_atom_beyond_those_A": 4.01, "Voronoi_volume_A3": 15.8, "from_the_nearest_Al_site_A": 0.04}, "emptiest_Al_site_before_it_was_emptied": {"height_A": 1.29, "neighbours_A": {"Al": [2.57, 2.71, 2.73, 2.73, 2.77, 2.79, 2.83, 2.83, 2.97, 2.97]}, "next_atom_beyond_those_A": 3.87, "Voronoi_volume_A3": 16.9}, "nearest_atom_to_that_site_now_A": 2.26, "Ti_to_that_A": 3.95, "over_the_lowest_form_eV": {"r²SCAN": 0.08}}, {"form": "D", "Ti": {"height_A": 4.35, "neighbours_A": {"Al": [2.74, 2.78, 2.78, 2.79, 2.79, 2.79, 2.8, 2.8, 2.8, 2.8, 2.84, 2.84]}, "next_atom_beyond_those_A": 3.98, "Voronoi_volume_A3": 15.5, "from_the_nearest_Al_site_A": 0.06}, "emptiest_Al_site_before_it_was_emptied": {"height_A": 3.03, "neighbours_A": {"Al": [2.73, 2.73, 2.8, 2.81, 2.81, 2.84, 2.84, 2.85, 2.85, 2.86, 2.86, 3.25]}, "next_atom_beyond_those_A": 3.95, "Voronoi_volume_A3": 16.3}, "nearest_atom_to_that_site_now_A": 2.42, "Ti_to_that_A": 4.03, "over_the_lowest_form_eV": {"r²SCAN": 0.1}}, {"form": "E", "Ti": {"height_A": 1.71, "neighbours_A": {"Al": [2.74, 2.74, 2.79, 2.81, 2.83, 2.84, 2.84, 2.84, 2.86, 2.86, 2.91, 3.38]}, "next_atom_beyond_those_A": 3.94, "Voronoi_volume_A3": 16.8, "from_the_nearest_Al_site_A": 0.12}, "emptiest_Al_site_before_it_was_emptied": {"height_A": 1.29, "neighbours_A": {"Al": [2.57, 2.71, 2.73, 2.73, 2.77, 2.79, 2.83, 2.83, 2.97, 2.97]}, "next_atom_beyond_those_A": 3.87, "Voronoi_volume_A3": 16.9}, "nearest_atom_to_that_site_now_A": 2.22, "Ti_to_that_A": 4.76, "over_the_lowest_form_eV": {"r²SCAN": 0.47}}, {"form": "F", "Ti": {"height_A": 1.31, "neighbours_A": {"Al": [2.6, 2.7, 2.72, 2.74, 2.74, 2.76, 2.77, 2.78, 2.92, 2.92]}, "next_atom_beyond_those_A": 3.91, "Voronoi_volume_A3": 16.5, "from_the_nearest_Al_site_A": 0.13}, "emptiest_Al_site_before_it_was_emptied": {"height_A": 2.37, "neighbours_A": {"Al": [2.71, 2.73, 2.81, 2.81, 2.81, 2.81, 2.85, 2.85, 2.86, 2.87, 3.18, 3.18]}, "next_atom_beyond_those_A": 3.99, "Voronoi_volume_A3": 16.6}, "nearest_atom_to_that_site_now_A": 2.48, "Ti_to_that_A": 3.87, "over_the_lowest_form_eV": {"r²SCAN": 0.75}}, {"form": "G", "Ti": {"height_A": 0.72, "neighbours_A": {"Al": [2.7, 2.72, 2.73, 2.74, 2.74, 2.77, 2.78, 2.81, 2.82, 2.92, 3.07]}, "next_atom_beyond_those_A": 3.7, "Voronoi_volume_A3": 16.2, "from_the_nearest_Al_site_A": 1.65}, "emptiest_Al_site_before_it_was_emptied": {"height_A": 2.37, "neighbours_A": {"Al": [2.71, 2.73, 2.81, 2.81, 2.81, 2.81, 2.85, 2.85, 2.86, 2.87, 3.18, 3.18]}, "next_atom_beyond_those_A": 3.99, "Voronoi_volume_A3": 16.6}, "nearest_atom_to_that_site_now_A": 1.87, "Ti_to_that_A": 3.95, "host_atoms_well_off_their_sites": 3, "over_the_lowest_form_eV": {"r²SCAN": 0.94}}], "lowest_form_over_the_lowest_state_of_Ti_here_eV": {"r²SCAN": 0.59, "PBEsol": 0.72, "RPBE": 0.61}, "main_hops": [{"hop": 1, "between_forms": ["F", "G"], "atoms_that_move_A": [["Ti", 1.91], ["Al", 1.56], ["Al", 1.27]], "Ti_at_the_top": {"height_A": 1.14, "neighbours_A": {"Al": [2.66, 2.68, 2.75, 2.77, 2.83, 2.86, 2.99, 3.07, 3.12, 3.32]}, "next_atom_beyond_those_A": 3.34, "Voronoi_volume_A3": 18.5}, "top_over_its_two_ends_eV": {"r²SCAN": [0.48, 0.29]}, "top_over_the_lowest_form_eV": {"r²SCAN": 1.23}}, {"hop": 2, "between_forms": ["one that isn't listed", "one that isn't listed"], "atoms_that_move_A": [["Ti", 2.32]], "Ti_at_the_top": {"height_A": 1.61, "neighbours_A": {"Al": [2.64, 2.64, 2.75, 2.78, 2.78, 2.85, 2.99, 3.07, 3.08, 3.13]}, "next_atom_beyond_those_A": 3.84, "Voronoi_volume_A3": 18.6}, "top_over_the_lowest_form_eV": {"r²SCAN": 1.28}}, {"hop": 3, "between_forms": ["one that isn't listed", "one that isn't listed"], "atoms_that_move_A": [["Al", 2.28]], "Al_at_the_top": {"height_A": 1.0, "neighbours_A": {"Al": [2.66, 2.66, 2.74, 2.74], "Ti": [2.8]}, "next_atom_beyond_those_A": 3.27, "Voronoi_volume_A3": 20.7}, "top_over_the_lowest_form_eV": {"r²SCAN": 1.3}}, {"hop": 4, "between_forms": ["one that isn't listed", "one that isn't listed"], "atoms_that_move_A": [["Ti", 2.62]], "Ti_at_the_top": {"height_A": 1.18, "neighbours_A": {"Al": [2.65, 2.67, 2.72, 2.75, 2.88, 3.0, 3.06, 3.07, 3.32]}, "next_atom_beyond_those_A": 3.4, "Voronoi_volume_A3": 19.8}, "top_over_the_lowest_form_eV": {"r²SCAN": 1.31}}, {"hop": 5, "between_forms": ["E", "C"], "atoms_that_move_A": [["Al", 2.81], ["Ti", 2.77], ["Al", 2.57]], "Ti_at_the_top": {"height_A": 1.9, "neighbours_A": {"Al": [2.63, 2.68, 2.72, 2.74, 2.79, 2.81, 2.82, 2.82, 2.85]}, "next_atom_beyond_those_A": 3.34, "Voronoi_volume_A3": 17.4}, "top_over_its_two_ends_eV": {"r²SCAN": [0.84, 1.23]}, "top_over_the_lowest_form_eV": {"r²SCAN": 1.31}}], "lowest_route_along_[001]": {"hops_in_a_repeat": 8, "repeat_A": {"[001]": 4.0, "[1-30]": 0.0}, "highest_hop": 1, "migration_barrier_eV": {"r²SCAN": 1.23, "PBEsol": 1.07, "RPBE": 1.02}}, "lowest_route_along_[1-30]": {"hops_in_a_repeat": 14, "repeat_A": {"[001]": 0.0, "[1-30]": 6.32}, "highest_hop": 5, "migration_barrier_eV": {"r²SCAN": 1.31, "PBEsol": 1.16, "RPBE": 1.12}}}, {"defect": "Ti as an interstitial, or on a site beside an interstitial Al atom", "searched": {"PET-MAD": {"starts": 141, "forms": 82, "paths": 764}, "r²SCAN": {"forms": 17, "paths": 9, "further_tops_looked_at": 11}}, "forms": [{"form": "A", "Ti": {"height_A": 4.37, "neighbours_A": {"Al": [2.64, 2.78, 2.78, 2.78, 2.79, 2.8, 2.8, 2.81, 2.81, 2.81, 2.85, 2.86]}, "next_atom_beyond_those_A": 3.99, "Voronoi_volume_A3": 15.3, "from_the_nearest_Al_site_A": 0.08}, "Al_atom_farthest_off_a_site": {"height_A": 0.13, "neighbours_A": {"Al": [2.54, 2.61, 2.62, 2.63, 2.64, 2.64, 2.64, 2.85, 2.86, 2.94, 3.31]}, "next_atom_beyond_those_A": 4.15, "Voronoi_volume_A3": 14.5, "from_the_nearest_Al_site_A": 2.2}, "Ti_to_that_A": 5.08, "host_atoms_well_off_their_sites": 1, "over_the_lowest_form_eV": {"r²SCAN": 0.0}}, {"form": "B", "Ti": {"height_A": 2.88, "neighbours_A": {"Al": [2.78, 2.79, 2.8, 2.82, 2.82, 2.85, 2.85, 2.86, 2.9, 2.9, 2.92, 2.98, 3.0]}, "next_atom_beyond_those_A": 4.05, "Voronoi_volume_A3": 16.1, "from_the_nearest_Al_site_A": 0.15}, "Al_atom_farthest_off_a_site": {"height_A": 0.04, "neighbours_A": {"Al": [2.57, 2.58, 2.6, 2.62, 2.62, 2.64, 2.64, 2.87, 2.87, 3.14], "Ti": [3.0]}, "next_atom_beyond_those_A": 4.19, "Voronoi_volume_A3": 14.6, "from_the_nearest_Al_site_A": 2.14}, "Ti_to_that_A": 3.0, "host_atoms_well_off_their_sites": 1, "over_the_lowest_form_eV": {"r²SCAN": 0.08}}, {"form": "C", "Ti": {"height_A": 0.01, "neighbours_A": {"Al": [2.59, 2.61, 2.62, 2.63, 2.63, 2.63, 2.64, 2.8, 2.8, 2.98, 2.99]}, "next_atom_beyond_those_A": 4.25, "Voronoi_volume_A3": 14.3, "from_the_nearest_Al_site_A": 2.11}, "over_the_lowest_form_eV": {"r²SCAN": 0.4}}, {"form": "D", "Ti": {"height_A": 1.34, "neighbours_A": {"Al": [2.64, 2.65, 2.72, 2.72, 2.74, 2.75, 2.78, 2.8, 2.86, 2.87, 2.91]}, "next_atom_beyond_those_A": 3.86, "Voronoi_volume_A3": 15.6, "from_the_nearest_Al_site_A": 0.07}, "Al_atom_farthest_off_a_site": {"height_A": 0.24, "neighbours_A": {"Al": [2.54, 2.6, 2.6, 2.64, 2.65, 2.69, 2.84, 2.84, 2.87], "Ti": [2.64]}, "next_atom_beyond_those_A": 3.49, "Voronoi_volume_A3": 14.7, "from_the_nearest_Al_site_A": 2.19}, "Ti_to_that_A": 2.64, "host_atoms_well_off_their_sites": 1, "over_the_lowest_form_eV": {"r²SCAN": 0.41}}, {"form": "E", "Ti": {"height_A": 0.0, "neighbours_A": {"Al": [2.83, 2.83, 3.0, 3.02, 3.03, 3.03, 3.03, 3.04, 3.13, 3.14, 3.14, 3.15, 3.23, 3.24]}, "next_atom_beyond_those_A": 3.94, "Voronoi_volume_A3": 19.6, "from_the_nearest_Al_site_A": 0.12}, "Al_atom_farthest_off_a_site": {"height_A": 0.02, "neighbours_A": {"Al": [2.56, 2.59, 2.6, 2.62, 2.62, 2.62, 2.62, 2.87, 2.87, 3.07, 3.12]}, "next_atom_beyond_those_A": 4.06, "Voronoi_volume_A3": 14.4, "from_the_nearest_Al_site_A": 2.14}, "Ti_to_that_A": 4.06, "host_atoms_well_off_their_sites": 1, "over_the_lowest_form_eV": {"r²SCAN": 0.54}}, {"form": "F", "Ti": {"height_A": 0.5, "neighbours_A": {"Al": [2.58, 2.61, 2.7, 2.73, 2.73, 2.77, 2.78, 2.84, 2.95, 2.96, 3.2, 3.2]}, "next_atom_beyond_those_A": 3.78, "Voronoi_volume_A3": 15.7, "from_the_nearest_Al_site_A": 2.02}, "over_the_lowest_form_eV": {"r²SCAN": 0.62}}, {"form": "G", "Ti": {"height_A": 0.11, "neighbours_A": {"Al": [2.65, 2.65, 2.69, 2.69, 2.71, 2.75, 2.88, 3.01, 3.01, 3.12]}, "next_atom_beyond_those_A": 3.89, "Voronoi_volume_A3": 19.6, "from_the_nearest_Al_site_A": 1.75}, "Al_atom_farthest_off_a_site": {"height_A": 0.25, "neighbours_A": {"Al": [2.54, 2.59, 2.67, 2.67, 2.67, 2.69, 2.69, 2.83, 2.84, 2.84]}, "next_atom_beyond_those_A": 3.52, "Voronoi_volume_A3": 14.9, "from_the_nearest_Al_site_A": 2.18}, "Ti_to_that_A": 5.9, "host_atoms_well_off_their_sites": 1, "over_the_lowest_form_eV": {"r²SCAN": 1.26}}], "lowest_form_over_the_lowest_state_of_Ti_here_eV": {"r²SCAN": 0.44, "PBEsol": 0.34, "RPBE": 0.34}, "main_hops": [{"hop": 1, "between_forms": ["F", "D"], "atoms_that_move_A": [["Ti", 2.18], ["Al", 1.94], ["Al", 0.94], ["Al", 0.87]], "Ti_at_the_top": {"height_A": 0.87, "neighbours_A": {"Al": [2.61, 2.61, 2.64, 2.72, 2.78, 2.79, 2.86, 2.86, 3.16, 3.16]}, "next_atom_beyond_those_A": 3.56, "Voronoi_volume_A3": 17.0}, "top_over_its_two_ends_eV": {"r²SCAN": [0.47, 0.68]}, "top_over_the_lowest_form_eV": {"r²SCAN": 1.09}}, {"hop": 2, "between_forms": ["G", "E"], "atoms_that_move_A": [["Ti", 1.87]], "Ti_at_the_top": {"height_A": 0.11, "neighbours_A": {"Al": [2.68, 2.69, 2.71, 2.71, 2.88, 2.94, 3.0, 3.08]}, "next_atom_beyond_those_A": 3.5, "Voronoi_volume_A3": 20.5}, "top_over_its_two_ends_eV": {"r²SCAN": [0.09, 0.82]}, "top_over_the_lowest_form_eV": {"r²SCAN": 1.36}}, {"hop": 3, "between_forms": ["G", "C"], "atoms_that_move_A": [["Al", 2.69], ["Al", 2.18]], "Al_at_the_top": {"height_A": 1.6, "neighbours_A": {"Al": [2.56, 2.57, 2.65, 2.65, 2.66, 2.73, 3.0, 3.28, 3.29]}, "next_atom_beyond_those_A": 3.64, "Voronoi_volume_A3": 18.4}, "top_over_its_two_ends_eV": {"r²SCAN": [0.17, 1.03]}, "top_over_the_lowest_form_eV": {"r²SCAN": 1.43}}], "lowest_route_along_[001]": {"hops_in_a_repeat": 3, "repeat_A": {"[001]": 4.0, "[1-30]": 0.0}, "highest_hop": 1, "migration_barrier_eV": {"r²SCAN": 1.09, "PBEsol": 1.02, "RPBE": 0.96}}, "lowest_route_along_[1-30]": {"hops_in_a_repeat": 12, "repeat_A": {"[001]": 0.0, "[1-30]": 6.32}, "highest_hop": 3, "migration_barrier_eV": {"r²SCAN": 1.43, "PBEsol": 1.45, "RPBE": 1.31}}}], "result": {"in the perfect crystal": {"carried_in_r²SCAN_by": "Ti in place of Al, with one Al vacancy", "activation_energy_eV": {"r²SCAN": 2.32, "PBEsol": 2.26, "RPBE": 2.06}}, "along [001]": {"carried_in_r²SCAN_by": "Ti as an interstitial, or on a site beside an interstitial Al atom", "activation_energy_eV": {"r²SCAN": 1.53, "PBEsol": 1.36, "RPBE": 1.3}}, "along [1-30]": {"carried_in_r²SCAN_by": "Ti as an interstitial, or on a site beside an interstitial Al atom", "activation_energy_eV": {"r²SCAN": 1.87, "PBEsol": 1.79, "RPBE": 1.65}}, "segregation_energy_eV_negative_if_bound": {"r²SCAN": -0.12, "PBEsol": -0.06, "RPBE": -0.06}, "easiest_top_over_the_lowest_state_in_the_perfect_crystal_eV": {"r²SCAN": 1.41, "PBEsol": 1.29, "RPBE": 1.23}, "easiest_direction_less_the_perfect_crystal_eV": {"r²SCAN": -0.79, "PBEsol": -0.91, "RPBE": -0.76}, "agreement": "The methods agree on the sign. In r²SCAN, PBEsol and RPBE the activation energy is lower along the boundary. They span 0.15 eV, or 16% of the largest.", "with_the_segregation_energy_counted": {"about": "That difference plus the segregation energy is the change in the activation energy of the flux of Ti, while it's dilute and in equilibrium with the perfect crystal. A strongly bound one soon fills its sites, and then gains less.", "easiest_direction_less_the_perfect_crystal_eV": {"r²SCAN": -0.91, "PBEsol": -0.97, "RPBE": -0.82}, "agreement": "The methods agree on the sign. In r²SCAN, PBEsol and RPBE that flux has a lower activation energy along the boundary. They span 0.15 eV, or 15% of the largest."}, "log10_rates": {"about": "The common logarithm of (kT/h) exp(−E/kT), per second, with that activation energy as E. The prefactor is assumed, and entropies and correlation are left out, so it may be off by a few powers of ten.", "at_100_C": {"easiest direction": {"r²SCAN": -7.8, "PBEsol": -5.5, "RPBE": -4.7, "spread": 3.1}, "perfect crystal": {"r²SCAN": -18.4, "PBEsol": -17.6, "RPBE": -14.9, "spread": 3.5}}, "at_400_C": {"easiest direction": {"r²SCAN": 1.7, "PBEsol": 3.0, "RPBE": 3.4, "spread": 1.7}, "perfect crystal": {"r²SCAN": -4.2, "PBEsol": -3.8, "RPBE": -2.3, "spread": 1.9}}}}, "structures": {"of": "Ti as an interstitial, or on a site beside an interstitial Al atom, at the boundary, relaxed in r²SCAN", "cell_A": [[7.9893, 6.3161, 0.0], [-7.9893, 6.3161, 0.0], [0.0, 0.0, 28.652]], "boundary_at_z_A": 14.33, "symbols": "Al Al Al Al Al Al Al Al Al Al Al Al Al Al Al Al Al Al Al Al Al Al Al Al Al Al Al Al Al Al Al Al Al Al Al Al Al Al Al Al Al Al Al Al Al Al Al Al Al Al Al Al Al Al Al Al Al Al Al Al Al Al Al Al Al Al Al Al Al Al Al Al Al Al Al Al Al Al Al Al Al Al Al Al Al Al Al Al Al Al Al Al Al Al Al Al Al Al Al Al Al Al Al Al Al Al Al Al Al Al Al Al Al Al Al Al Al Al Al Al Al Al Al Al Al Al Al Al Al Al Al Al Al Al Al Al Al Al Al Al Al Al Al Al Al Al Al Al Al Al Al Al Al Al Al Al Al Al Al Al Al Al Al Al Al Al Al Al Al Al Al Al Al Al Al Al Ti", "lowest_form_A": [[-1.0, 7.19, 0.0], [-3.0, 9.24, 0.0], [-3.0, 11.72, 1.29], [-1.0, 9.78, 1.79], [-1.0, 9.78, 26.86], [-3.0, 11.72, 27.37], [3.0, 0.87, 0.0], [1.0, 2.93, 0.0], [1.0, 5.41, 1.29], [3.0, 3.46, 1.79], [3.0, 3.46, 26.86], [1.0, 5.41, 27.37], [3.0, 7.19, 0.0], [1.0, 9.24, 0.0], [1.0, 11.72, 1.29], [3.0, 9.78, 1.79], [3.0, 9.78, 26.86], [1.0, 11.72, 27.37], [6.99, 7.19, 0.0], [4.99, 9.24, 0.0], [4.99, 11.72, 1.29], [6.99, 9.78, 1.79], [6.99, 9.78, 26.86], [4.99, 11.72, 27.37], [-2.99, 7.88, 2.37], [-1.0, 12.34, 3.03], [-3.0, 10.41, 3.71], [-1.0, 8.52, 4.28], [-2.98, 6.63, 4.94], [-0.99, 11.06, 5.56], [-2.99, 9.16, 6.19], [-0.98, 7.26, 6.82], [-2.98, 11.69, 7.48], [-0.97, 9.8, 8.08], [-2.99, 7.9, 8.7], [-0.94, 12.32, 9.37], [-2.94, 10.39, 9.98], [-0.95, 8.51, 10.58], [-2.94, 6.59, 11.14], [-0.96, 11.02, 11.93], [-2.96, 9.18, 12.46], [-1.04, 7.14, 13.05], [-3.0, 11.68, 14.6], [-1.04, 9.61, 14.32], [-1.01, 7.21, 15.64], [-2.99, 9.17, 16.17], [-0.99, 11.03, 16.72], [-2.95, 6.58, 17.45], [-0.99, 8.52, 18.08], [-2.99, 10.4, 18.67], [-0.98, 12.29, 19.29], [-2.99, 7.88, 19.95], [-0.99, 9.78, 20.57], [-2.99, 11.68, 21.19], [-1.0, 7.26, 21.84], [-2.99, 9.15, 22.46], [-1.0, 11.05, 23.09], [-2.99, 6.63, 23.72], [-1.0, 8.52, 24.37], [-2.99, 10.4, 24.94], [-1.0, 12.34, 25.62], [-3.0, 7.88, 26.28], [1.0, 1.57, 2.36], [3.0, 6.02, 3.04], [1.0, 4.08, 3.7], [3.0, 2.2, 4.28], [1.0, 0.32, 4.92], [3.0, 4.73, 5.56], [1.0, 2.82, 6.18], [3.0, 0.95, 6.82], [1.0, 5.35, 7.45], [3.0, 3.47, 8.09], [1.01, 1.59, 8.75], [2.97, 5.97, 9.32], [1.01, 3.1, 12.39], [3.0, 2.22, 10.58], [1.01, 0.32, 11.43], [1.01, 5.46, 14.55], [1.01, 1.32, 14.19], [3.32, 0.82, 13.03], [3.06, 4.74, 11.85], [3.0, 3.37, 14.3], [3.15, 0.9, 15.67], [1.01, 2.92, 16.27], [3.01, 4.72, 16.74], [1.01, 0.28, 17.34], [3.01, 2.2, 18.09], [1.0, 4.11, 18.72], [3.0, 5.98, 19.32], [1.01, 1.55, 19.92], [3.01, 3.46, 20.58], [1.0, 5.37, 21.22], [3.0, 0.94, 21.83], [1.0, 2.83, 22.46], [3.0, 4.74, 23.1], [1.0, 0.32, 23.72], [3.0, 2.2, 24.37], [1.0, 4.09, 24.94], [3.0, 6.02, 25.63], [1.0, 1.57, 26.28], [1.0, 7.88, 2.37], [3.0, 12.34, 3.03], [1.0, 10.41, 3.71], [3.0, 8.52, 4.29], [1.0, 6.63, 4.93], [3.0, 11.06, 5.56], [1.01, 9.17, 6.19], [3.0, 7.26, 6.82], [1.0, 11.7, 7.46], [2.99, 9.8, 8.08], [1.01, 7.9, 8.72], [2.96, 12.31, 9.38], [1.01, 10.43, 10.04], [2.97, 8.51, 10.58], [1.02, 6.54, 11.29], [2.99, 11.02, 11.94], [1.01, 9.08, 12.54], [3.08, 7.14, 13.05], [1.01, 11.36, 14.5], [3.06, 9.61, 14.32], [3.02, 7.21, 15.65], [1.01, 9.1, 16.17], [3.0, 11.03, 16.72], [1.01, 6.58, 17.4], [3.0, 8.52, 18.08], [1.0, 10.41, 18.65], [3.0, 12.29, 19.29], [1.01, 7.88, 19.93], [3.0, 9.78, 20.57], [1.0, 11.68, 21.19], [3.0, 7.26, 21.84], [1.0, 9.15, 22.46], [3.0, 11.05, 23.09], [1.0, 6.64, 23.73], [3.0, 8.52, 24.37], [1.0, 10.4, 24.94], [3.0, 12.34, 25.62], [1.0, 7.88, 26.29], [4.99, 7.88, 2.37], [6.99, 12.34, 3.04], [5.0, 10.41, 3.71], [6.99, 8.52, 4.28], [4.99, 6.63, 4.94], [7.0, 11.05, 5.56], [4.99, 9.16, 6.19], [7.01, 7.27, 6.82], [4.99, 11.68, 7.48], [7.0, 9.78, 8.09], [5.0, 7.9, 8.7], [7.03, 12.29, 9.32], [4.97, 10.4, 9.98], [7.02, 8.54, 10.58], [4.96, 6.58, 11.13], [6.96, 11.06, 11.85], [4.99, 9.18, 12.46], [6.68, 7.12, 13.04], [5.02, 11.68, 14.58], [7.02, 9.69, 14.3], [6.86, 7.21, 15.67], [5.0, 9.16, 16.17], [6.99, 11.04, 16.74], [4.97, 6.58, 17.45], [6.99, 8.52, 18.09], [5.0, 10.4, 18.67], [7.0, 12.3, 19.32], [5.0, 7.88, 19.95], [6.99, 9.78, 20.58], [5.0, 11.68, 21.2], [7.0, 7.25, 21.83], [5.0, 9.15, 22.46], [6.99, 11.05, 23.1], [5.0, 6.63, 23.72], [6.99, 8.52, 24.37], [5.0, 10.4, 24.94], [6.99, 12.34, 25.63], [5.0, 7.88, 26.28], [1.01, 4.11, 9.95]], "top_of_the_easiest_route_A": [[-1.0, 7.19, 0.0], [-3.0, 9.24, 0.0], [-3.0, 11.72, 1.29], [-1.0, 9.78, 1.79], [-1.0, 9.78, 26.86], [-3.0, 11.72, 27.37], [3.0, 0.87, 0.0], [1.0, 2.93, 0.0], [1.0, 5.41, 1.29], [3.0, 3.46, 1.79], [3.0, 3.46, 26.86], [1.0, 5.41, 27.37], [3.0, 7.19, 0.0], [1.0, 9.24, 0.0], [1.0, 11.72, 1.29], [3.0, 9.78, 1.79], [3.0, 9.78, 26.86], [1.0, 11.72, 27.37], [6.99, 7.19, 0.0], [4.99, 9.24, 0.0], [4.99, 11.72, 1.29], [6.99, 9.78, 1.79], [6.99, 9.78, 26.86], [4.99, 11.72, 27.37], [-3.0, 7.87, 2.37], [-1.0, 12.31, 3.03], [-3.0, 10.37, 3.7], [-1.0, 8.48, 4.28], [-3.0, 6.58, 4.92], [-1.0, 10.99, 5.56], [-3.0, 9.08, 6.18], [-1.0, 7.17, 6.81], [-3.0, 11.58, 7.46], [-1.0, 9.67, 8.08], [-3.0, 7.77, 8.68], [-1.01, 12.18, 9.33], [-3.01, 10.28, 10.01], [-1.04, 8.39, 10.6], [-2.95, 6.44, 11.14], [-1.06, 10.9, 11.9], [-3.08, 8.96, 12.6], [-1.07, 7.07, 13.09], [-0.98, 13.4, 13.06], [-1.07, 9.65, 14.3], [-1.11, 7.33, 15.7], [-2.95, 9.56, 16.22], [-0.92, 11.2, 16.72], [-2.96, 6.71, 17.57], [-0.95, 8.69, 18.11], [-2.98, 10.55, 18.71], [-0.96, 12.41, 19.29], [-2.98, 7.99, 19.96], [-0.97, 9.89, 20.58], [-2.98, 11.77, 21.2], [-0.99, 7.34, 21.84], [-2.99, 9.23, 22.46], [-0.99, 11.12, 23.1], [-2.99, 6.69, 23.72], [-1.0, 8.57, 24.37], [-2.99, 10.44, 24.94], [-0.99, 12.37, 25.63], [-2.99, 7.9, 26.28], [1.0, 1.56, 2.37], [2.99, 6.0, 3.03], [1.0, 4.05, 3.7], [2.99, 2.16, 4.28], [1.0, 0.26, 4.92], [3.0, 4.67, 5.55], [1.0, 2.77, 6.18], [2.99, 0.86, 6.8], [1.0, 5.27, 7.44], [3.0, 3.37, 8.06], [1.0, 1.45, 8.7], [2.99, 5.87, 9.35], [1.02, 3.98, 9.96], [3.01, 2.06, 10.54], [0.98, 0.13, 11.2], [3.01, 4.59, 11.92], [1.02, 2.73, 12.4], [3.06, 0.63, 12.83], [0.96, 5.57, 14.61], [5.01, 5.51, 14.4], [2.96, 3.47, 14.39], [1.0, 3.14, 16.32], [2.98, 4.91, 16.8], [1.08, 0.47, 17.33], [3.08, 2.29, 17.93], [1.02, 4.25, 18.74], [2.99, 6.12, 19.33], [1.04, 1.68, 19.9], [3.01, 3.55, 20.56], [1.01, 5.46, 21.23], [3.01, 1.02, 21.84], [1.01, 2.9, 22.45], [3.01, 4.8, 23.09], [1.01, 0.37, 23.72], [3.0, 2.25, 24.36], [1.0, 4.12, 24.94], [3.0, 6.05, 25.63], [1.0, 1.58, 26.28], [1.0, 7.87, 2.36], [3.0, 12.32, 3.03], [1.0, 10.37, 3.71], [3.0, 8.48, 4.28], [1.0, 6.58, 4.93], [3.0, 10.99, 5.55], [0.99, 9.08, 6.19], [2.99, 7.17, 6.82], [0.99, 11.58, 7.44], [2.99, 9.67, 8.07], [0.99, 7.77, 8.72], [2.99, 12.17, 9.3], [0.97, 10.26, 9.97], [3.0, 8.37, 10.57], [0.99, 6.45, 11.27], [3.0, 10.83, 11.78], [0.95, 8.94, 12.46], [2.97, 7.07, 13.05], [1.0, 11.35, 13.82], [3.0, 9.57, 14.25], [3.02, 7.31, 15.65], [1.0, 9.29, 16.08], [3.08, 11.33, 16.49], [0.96, 6.73, 17.39], [2.99, 8.68, 18.04], [1.06, 10.58, 18.57], [3.0, 12.41, 19.31], [1.01, 7.99, 19.93], [3.0, 9.88, 20.56], [1.01, 11.77, 21.17], [3.0, 7.34, 21.85], [1.0, 9.23, 22.45], [3.0, 11.12, 23.09], [1.01, 6.69, 23.73], [3.0, 8.57, 24.37], [1.0, 10.44, 24.94], [3.0, 12.37, 25.63], [1.0, 7.9, 26.28], [4.99, 7.87, 2.37], [6.99, 12.31, 3.03], [5.0, 10.37, 3.71], [6.99, 8.48, 4.28], [4.99, 6.58, 4.93], [6.99, 10.99, 5.55], [4.99, 9.08, 6.19], [6.99, 7.17, 6.81], [4.99, 11.58, 7.44], [7.0, 9.67, 8.07], [4.99, 7.76, 8.71], [7.01, 12.18, 9.32], [5.02, 10.26, 9.96], [7.0, 8.38, 10.58], [4.99, 6.47, 11.27], [7.0, 10.92, 11.9], [5.03, 9.0, 12.5], [9.32, 7.51, 14.66], [5.0, 11.45, 13.96], [7.12, 9.67, 14.32], [6.86, 7.33, 15.68], [5.0, 9.29, 16.12], [6.95, 11.15, 16.76], [4.98, 6.73, 17.46], [6.99, 8.65, 18.11], [4.98, 10.51, 18.65], [7.01, 12.4, 19.33], [5.0, 7.98, 19.95], [6.99, 9.88, 20.58], [5.0, 11.76, 21.2], [7.01, 7.34, 21.83], [5.0, 9.22, 22.46], [7.0, 11.12, 23.1], [5.0, 6.69, 23.72], [7.0, 8.56, 24.36], [5.0, 10.44, 24.94], [6.99, 12.37, 25.63], [5.0, 7.9, 26.28], [-3.92, 7.37, 15.2]]}, "notes_on_the_results": {"doubts": ["For Ti in place of Al, with one Al vacancy, at the boundary: its highest hop along [1-30] moves 3 atoms at once, by 8.2 Å in all, in a cell only 10.2 Å wide, so its barrier may depend on that width."]}, "run_times": ["search for forms and paths on the learned potential PET-MAD, 23 runs (107 to 177 atoms): 3 to 4,592 s each on 8 vCPUs (AMD EPYC, Intel Xeon).", "search for forms and paths on the learned potential PET-MAD, 2 runs (175 to 177 atoms): 3,864 to 10,272 s each on 16 vCPUs (AMD EPYC).", "r²SCAN relaxations of forms, paths and saddles in the DFT code, 59 runs (107 to 177 atoms): 82 to 1,561 s each on 8 vCPUs (AMD EPYC, Intel Xeon).", "r²SCAN single point, with a search for lower electronic states, in the DFT code (176 atoms): 563 s on 16 vCPUs (Intel Xeon).", "PBEsol stresses of the perfect crystal, for its lattice, in the DFT code (1 atoms): 4 s on 16 vCPUs (AMD EPYC).", "PBEsol single point, with a search for lower electronic states, in the DFT code, 2 runs (108 to 176 atoms): 85 to 268 s each on 16 vCPUs (Intel Xeon).", "RPBE stresses of the perfect crystal, for its lattice, in the DFT code (1 atoms): 4 s on 16 vCPUs (AMD EPYC).", "RPBE single point, with a search for lower electronic states, in the DFT code, 2 runs (108 to 176 atoms): 46 to 198 s each on 16 vCPUs (AMD EPYC, Intel Xeon 6975P-C).", "r²SCAN single point, with a search for lower electronic states, in the DFT code, 30 runs (107 to 256 atoms): 18 to 40 s each on one H100.", "PBEsol single point, with a search for lower electronic states, in the DFT code, 12 runs (107 to 177 atoms): 10 to 30 s each on one H100.", "RPBE single point, with a search for lower electronic states, in the DFT code, 12 runs (107 to 177 atoms): 11 to 28 s each on one H100.", "r²SCAN single point, with a search for lower electronic states, in the DFT code (108 atoms): 119 s on 8 vCPUs (AMD EPYC).", "r²SCAN relaxation, 2 runs (108 to 256 atoms): 21 to 147 s each on 8 vCPUs (AMD EPYC, Intel Xeon)."]}